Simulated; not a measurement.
{"material": "P2₁3 ZrOS(110) on Pnma Sb₂Se₃(100)", "family": "junctions of semiconductors and insulators", "design": {"substrate": "Sb2Se3", "film": "ZrOS", "fit": 1}, "method": "One abrupt interface between two stoichiometric slabs in vacuum, at 0 K, with the film strained to the substrate. Indices are on the axes of each space group's standard setting. Each crystal was relaxed beforehand in r²SCAN+rVV10 in VASP. The learned potential PET-MAD ranked its faces and endings, and with D3 chose the arrangement, and but for magnetic metals and some other magnets set the film's thinning and inner displacements and each slab's far face, which DFT holds as they are. r²SCAN+rVV10 in our DFT code (PAW, 480 eV, dipole correction) relaxed up to 6 Å on each side of the interface, and the same atoms of each slab alone, for up to three pairs of endings. The values are those of the pair with the highest work of separation less the cost of its two cuts, which is the potential's less what the bare slabs gain in DFT. Band edges are those of the unstrained bulk crystals in HSE06, plus any spin–orbit shift from r²SCAN in VASP, lined up by the atoms' potentials in each slab's middle, and followed to the interface along any field there.", "check_against_measurements": {"summary": "The valence offsets were compared with published measurements on 103 pairs, whatever face was measured, and the conduction offsets on 40, many of them derived from measured gaps. They were 0.91 and 0.93 eV off (root mean square). Half of the valence offsets were within 0.38 eV, but 19 missed by over 1 eV, and the worst by 3.9 eV. Sorted afterwards, those with a face that is said to be made neutral by a partly filled plane, or with a warning of a field, did no better than predicting no change, and those with a gap of over 6 eV were about 1.2 eV off. The work and the dipole are unchecked. About a fifth of the library was added after this comparison: most of its magnets, ordered alloys and semimetals, every crystal of over 24 atoms, and those with Pr, Nd or a noble gas.", "properties": {"valence offset": {"bar": "missed, with a mean error in a change of 0.92 eV, against a bar of 0.35 and 1.76 for predicting no change", "least_change_taken_as_resolved": "0.95 eV"}, "conduction offset": {"bar": "missed, with a mean error in a change of 0.70 eV, against a bar of 0.35 and 1.42 for predicting no change", "least_change_taken_as_resolved": "0.95 eV"}}}, "warnings": ["Nothing tests how far the two crystals would react in time, or whether this interface could be grown. Other faces, endings or oxygen contents can give very different values."], "substrate": {"formula": "Sb2Se3", "space_group": "Pnma", "lattice_lengths_A": [11.993, 3.991, 11.636], "face": "(100)", "cells_in_the_ending": 1, "outer_planes_before_relaxing": "Se, SbSe at 0.9 Å, SbSe at 2.0 Å, SbSe at 3.0 Å", "on_the_relaxed_bare_face": "each element's outermost atom lies at a depth of 0.0 Å for Se and 0.9 Å for Sb", "hse06_gap_eV": 1.34, "r2scan_rvv10_gap_without_spin_orbit_coupling_eV": 1.12, "spin_orbit_coupling_included": true, "bare_ionisation_energy_eV": 5.47, "bare_electron_affinity_eV": 4.13}, "film": {"formula": "ZrOS", "space_group": "P2_13", "lattice_lengths_A": [5.708, 5.708, 5.708], "face": "(110)", "cells_in_the_ending": 1, "outer_planes_before_relaxing": "S, ZrOS at 0.7 Å, ZrO at 1.3 Å, ZrO at 2.0 Å", "on_the_relaxed_bare_face": "each element's outermost atom lies at a depth of 0.0 Å for S, 0.7 Å for O and 1.0 Å for Zr", "note": "The lattice lengths are the unstrained crystal's, and the bare levels the strained film's.", "hse06_gap_eV": 3.48, "r2scan_rvv10_gap_without_spin_orbit_coupling_eV": 2.82, "spin_orbit_coupling_included": true, "bare_ionisation_energy_eV": 7.05, "bare_electron_affinity_eV": 3.56}, "fit": "2 cells of ZrOS(110) on 2 of Sb₂Se₃(100), with [1-10] along [010], in 92.9 Å² and 200 atoms; the film is strained by +1.9% and −1.1% in the plane and −0.3% along its normal", "values": {"valence_offset_eV": -0.94, "conduction_offset_eV": 1.2, "work_of_separation_J_per_m2": 0.41, "shortest_distance_across_A": 2.8, "interface_dipole_eV": 0.63, "alignment": "straddling (type I), with the lower conduction edge in Sb₂Se₃ and the higher valence edge in Sb₂Se₃"}, "standard_errors": {}, "definitions": {"valence_offset_eV": "The film's valence edge less the substrate's.", "conduction_offset_eV": "The film's conduction edge less the substrate's.", "work_of_separation_J_per_m2": "The energy to part the interface into two relaxed slabs, with the film still strained.", "shortest_distance_across_A": "The shortest distance between an atom of the substrate and one of the film.", "interface_dipole_eV": "How far joining raises the film's levels against the substrate's, from where a common vacuum level puts them."}, "search": ["the learned potential PET-MAD, with D3's dispersion, relaxed 32 placings, and has a work of separation of 0.41 J/m² for this one", "Sb₂Se₃ ends, before relaxing and in one cell of its face, in Se, SbSe at 0.9 Å, SbSe at 2.0 Å, SbSe at 3.0 Å", "ZrOS ends, before relaxing and in one cell of its face, in S, ZrOS at 0.7 Å, ZrO at 1.3 Å, ZrO at 2.0 Å", "ZrOS is chiral, and the search may have laid it in either hand"], "other_endings": [], "bonding": "shortest distance across 2.80 Å (Zr–Se, the film's atom first); contacts within 1.17 times their covalent radii and 0.7 Å of both atoms' shortest: Zr–Se 2.2 per nm² at 2.80–2.94 Å", "structure": {"cell_A": [[7.983, 0.0, 0.0], [0.0, 11.636, 0.0], [0.0, 0.0, 57.6]], "symbols": "Se Sb Se Se Sb Sb Se Se Sb Se Se Sb Se Se Sb Sb Se Se Sb Se Se Sb Se Se Sb Sb Se Se Sb Se Se Sb Se Se Sb Sb Se Se Sb Se Se Sb Se Se Sb Sb Se Se Sb Se Se Sb Se Se Sb Sb Se Se Sb Se Se Sb Se Se Sb Sb Se Se Sb Se Se Sb Se Se Sb Sb Se Se Sb Se S Zr O S Zr O O Zr Zr O S S S Zr O S Zr O O Zr Zr O S S S Zr O S Zr O O Zr Zr O S S S Zr O S Zr O O Zr Zr O S S S Zr O S Zr O O Zr Zr O S S S Zr O S Zr O O Zr Zr O S S S Zr O S Zr O O Zr Zr O S S S Zr O S Zr O O Zr Zr O S S S Zr O S Zr O O Zr Zr O S S S Zr O S Zr O O Zr Zr O S S", "substrate_atoms": 80, "positions_from_the_learned_potential_A": [[0.99, 2.22, 6.62], [2.99, 0.53, 7.49], [2.99, 5.28, 7.43], [1.0, 10.08, 8.61], [0.99, 4.04, 8.68], [2.99, 7.88, 9.6], [2.99, 1.49, 9.87], [0.99, 6.42, 10.7], [0.99, 11.21, 10.94], [2.99, 9.39, 11.77], [1.0, 3.57, 12.72], [2.99, 5.38, 13.5], [2.99, 0.63, 13.71], [1.0, 7.3, 14.6], [1.0, 2.0, 14.88], [2.99, 9.64, 15.6], [2.99, 4.33, 15.88], [1.0, 11.0, 16.77], [1.0, 6.26, 16.98], [2.99, 8.07, 17.76], [1.0, 2.25, 18.72], [2.99, 0.44, 19.5], [2.99, 5.18, 19.71], [1.0, 10.15, 20.6], [1.0, 3.82, 20.88], [2.99, 7.81, 21.6], [2.99, 1.49, 21.88], [1.0, 6.45, 22.77], [1.0, 11.2, 22.98], [2.99, 9.39, 23.76], [0.98, 3.67, 24.7], [2.99, 5.52, 25.64], [2.98, 0.74, 25.64], [0.99, 7.24, 26.7], [1.0, 2.27, 26.89], [3.03, 10.26, 27.32], [3.02, 4.17, 27.9], [1.06, 11.17, 28.83], [0.95, 6.24, 29.12], [2.86, 7.95, 29.85], [4.99, 2.22, 6.62], [6.98, 0.53, 7.49], [6.98, 5.28, 7.43], [4.99, 10.08, 8.61], [4.98, 4.04, 8.68], [6.98, 7.88, 9.6], [6.98, 1.49, 9.87], [4.99, 6.42, 10.7], [4.98, 11.21, 10.94], [6.99, 9.39, 11.77], [4.99, 3.57, 12.72], [6.99, 5.38, 13.5], [6.99, 0.63, 13.71], [4.99, 7.3, 14.6], [4.99, 2.0, 14.88], [6.99, 9.64, 15.6], [6.99, 4.33, 15.88], [4.99, 11.0, 16.77], [4.99, 6.26, 16.98], [6.99, 8.07, 17.76], [4.99, 2.25, 18.72], [6.99, 0.44, 19.5], [6.99, 5.18, 19.71], [4.99, 10.15, 20.6], [4.99, 3.82, 20.88], [6.99, 7.81, 21.6], [6.99, 1.49, 21.88], [4.99, 6.45, 22.77], [4.99, 11.2, 22.98], [6.99, 9.39, 23.76], [4.98, 3.64, 24.68], [6.94, 5.52, 25.62], [7.01, 0.71, 25.66], [4.97, 7.22, 26.86], [4.99, 2.26, 26.88], [7.02, 10.25, 27.36], [6.94, 4.2, 27.9], [5.01, 11.24, 28.77], [5.05, 6.31, 29.35], [7.07, 8.02, 29.78], [7.12, 0.71, 50.98], [1.42, 0.32, 49.94], [6.02, 9.52, 50.24], [3.48, 7.41, 50.46], [4.94, 11.05, 49.67], [2.89, 10.42, 49.7], [0.86, 7.79, 48.96], [6.78, 8.22, 48.96], [2.4, 9.0, 48.28], [5.65, 0.76, 48.27], [0.26, 10.5, 48.21], [4.89, 9.57, 47.56], [2.89, 0.82, 46.96], [5.48, 0.29, 46.24], [2.15, 9.48, 46.26], [7.55, 7.61, 46.24], [0.92, 11.08, 45.68], [6.89, 10.59, 45.49], [4.87, 7.68, 45.01], [2.86, 8.17, 44.81], [6.32, 9.0, 44.26], [1.65, 0.76, 44.23], [4.22, 10.51, 44.25], [0.9, 9.57, 43.57], [6.87, 0.84, 42.9], [1.46, 0.27, 42.21], [6.13, 9.48, 42.24], [3.56, 7.6, 42.22], [4.91, 11.08, 41.66], [2.9, 10.59, 41.47], [0.88, 7.68, 40.98], [6.86, 8.17, 40.79], [2.32, 9.0, 40.23], [5.64, 0.76, 40.2], [0.23, 10.51, 40.22], [4.89, 9.57, 39.54], [2.88, 0.84, 38.87], [5.45, 0.27, 38.18], [2.13, 9.48, 38.22], [7.55, 7.6, 38.2], [0.92, 11.08, 37.63], [6.89, 10.59, 37.44], [4.87, 7.68, 36.95], [2.87, 8.17, 36.79], [6.31, 9.0, 36.22], [1.65, 0.74, 36.18], [4.23, 10.51, 36.2], [0.91, 9.54, 35.51], [6.91, 0.86, 34.91], [1.43, 0.22, 34.16], [6.16, 9.47, 34.21], [3.51, 7.6, 34.23], [5.01, 11.12, 33.56], [2.95, 10.69, 33.43], [0.88, 7.49, 32.75], [6.8, 8.14, 32.73], [2.37, 8.99, 32.42], [5.74, 0.81, 32.23], [0.32, 10.35, 32.12], [4.82, 9.52, 31.6], [7.12, 6.52, 50.98], [1.42, 6.14, 49.94], [6.02, 3.7, 50.24], [3.48, 1.59, 50.46], [4.94, 5.23, 49.67], [2.89, 4.6, 49.7], [0.86, 1.98, 48.96], [6.78, 2.4, 48.96], [2.4, 3.18, 48.28], [5.65, 6.57, 48.27], [0.26, 4.68, 48.21], [4.89, 3.76, 47.56], [2.89, 6.63, 46.96], [5.48, 6.11, 46.24], [2.15, 3.66, 46.26], [7.55, 1.79, 46.24], [0.92, 5.26, 45.68], [6.89, 4.77, 45.49], [4.87, 1.86, 45.01], [2.86, 2.35, 44.81], [6.32, 3.18, 44.26], [1.65, 6.58, 44.23], [4.22, 4.69, 44.25], [0.9, 3.75, 43.57], [6.87, 6.66, 42.9], [1.46, 6.09, 42.21], [6.13, 3.66, 42.24], [3.56, 1.78, 42.22], [4.91, 5.26, 41.66], [2.9, 4.77, 41.47], [0.88, 1.86, 40.98], [6.86, 2.35, 40.79], [2.32, 3.18, 40.23], [5.64, 6.58, 40.2], [0.23, 4.69, 40.22], [4.89, 3.75, 39.54], [2.88, 6.66, 38.87], [5.45, 6.09, 38.18], [2.13, 3.66, 38.22], [7.55, 1.78, 38.2], [0.92, 5.26, 37.63], [6.89, 4.77, 37.44], [4.87, 1.86, 36.95], [2.86, 2.34, 36.78], [6.29, 3.2, 36.2], [1.63, 6.57, 36.19], [4.22, 4.69, 36.2], [0.89, 3.73, 35.46], [6.86, 6.63, 34.86], [1.37, 6.11, 34.2], [6.09, 3.65, 34.15], [3.53, 1.79, 34.24], [4.93, 5.28, 33.52], [2.86, 4.89, 33.45], [0.9, 1.67, 32.75], [6.85, 2.3, 32.79], [2.33, 3.21, 32.5], [5.64, 6.55, 32.2], [0.27, 4.44, 31.84], [4.57, 3.6, 31.4]], "relaxed_positions_A": [[0.99, 2.22, 6.62], [2.99, 0.53, 7.49], [2.99, 5.28, 7.43], [1.0, 10.08, 8.61], [0.99, 4.04, 8.68], [2.99, 7.88, 9.6], [2.99, 1.49, 9.87], [0.99, 6.42, 10.7], [0.99, 11.21, 10.94], [2.99, 9.39, 11.77], [1.0, 3.57, 12.72], [2.99, 5.38, 13.5], [2.99, 0.63, 13.71], [1.0, 7.3, 14.6], [1.0, 2.0, 14.88], [2.99, 9.64, 15.6], [2.99, 4.33, 15.88], [1.0, 11.0, 16.77], [1.0, 6.26, 16.98], [2.99, 8.07, 17.76], [1.0, 2.25, 18.72], [2.99, 0.44, 19.5], [2.99, 5.18, 19.71], [1.0, 10.15, 20.6], [1.0, 3.82, 20.88], [2.99, 7.81, 21.6], [2.99, 1.49, 21.88], [1.0, 6.45, 22.77], [1.0, 11.2, 22.98], [2.99, 9.39, 23.76], [0.96, 3.68, 24.7], [2.99, 5.54, 25.61], [2.97, 0.74, 25.63], [0.98, 7.24, 26.68], [1.0, 2.28, 26.88], [3.02, 10.28, 27.32], [3.0, 4.19, 27.86], [1.04, 11.16, 28.83], [0.94, 6.26, 29.12], [2.85, 7.96, 29.86], [4.99, 2.22, 6.62], [6.98, 0.53, 7.49], [6.98, 5.28, 7.43], [4.99, 10.08, 8.61], [4.98, 4.04, 8.68], [6.98, 7.88, 9.6], [6.98, 1.49, 9.87], [4.99, 6.42, 10.7], [4.98, 11.21, 10.94], [6.99, 9.39, 11.77], [4.99, 3.57, 12.72], [6.99, 5.38, 13.5], [6.99, 0.63, 13.71], [4.99, 7.3, 14.6], [4.99, 2.0, 14.88], [6.99, 9.64, 15.6], [6.99, 4.33, 15.88], [4.99, 11.0, 16.77], [4.99, 6.26, 16.98], [6.99, 8.07, 17.76], [4.99, 2.25, 18.72], [6.99, 0.44, 19.5], [6.99, 5.18, 19.71], [4.99, 10.15, 20.6], [4.99, 3.82, 20.88], [6.99, 7.81, 21.6], [6.99, 1.49, 21.88], [4.99, 6.45, 22.77], [4.99, 11.2, 22.98], [6.99, 9.39, 23.76], [4.97, 3.64, 24.66], [6.94, 5.52, 25.59], [6.99, 0.72, 25.65], [4.96, 7.22, 26.86], [4.98, 2.27, 26.87], [7.0, 10.25, 27.36], [6.92, 4.2, 27.87], [5.0, 11.22, 28.79], [5.05, 6.33, 29.35], [7.05, 8.04, 29.79], [7.13, 0.69, 50.98], [1.43, 0.31, 49.94], [6.03, 9.5, 50.24], [3.49, 7.39, 50.46], [4.95, 11.04, 49.67], [2.9, 10.4, 49.7], [0.88, 7.78, 48.96], [6.79, 8.2, 48.96], [2.41, 8.98, 48.28], [5.66, 0.74, 48.27], [0.27, 10.48, 48.21], [4.9, 9.56, 47.56], [2.9, 0.8, 46.96], [5.49, 0.28, 46.24], [2.16, 9.46, 46.26], [7.56, 7.59, 46.24], [0.93, 11.06, 45.68], [6.9, 10.57, 45.49], [4.88, 7.66, 45.01], [2.88, 8.15, 44.81], [6.33, 8.98, 44.26], [1.66, 0.74, 44.23], [4.23, 10.49, 44.25], [0.91, 9.56, 43.57], [6.88, 0.82, 42.9], [1.47, 0.26, 42.21], [6.14, 9.47, 42.24], [3.57, 7.58, 42.22], [4.92, 11.06, 41.66], [2.91, 10.57, 41.47], [0.89, 7.66, 40.98], [6.87, 8.15, 40.79], [2.34, 8.98, 40.23], [5.65, 0.74, 40.2], [0.24, 10.49, 40.22], [4.9, 9.56, 39.54], [2.89, 0.82, 38.87], [5.46, 0.26, 38.18], [2.15, 9.47, 38.22], [7.56, 7.58, 38.2], [0.93, 11.06, 37.63], [6.9, 10.57, 37.44], [4.88, 7.66, 36.95], [2.88, 8.16, 36.79], [6.32, 8.99, 36.2], [1.66, 0.73, 36.18], [4.24, 10.5, 36.2], [0.92, 9.53, 35.5], [6.92, 0.85, 34.91], [1.44, 0.23, 34.15], [6.16, 9.46, 34.21], [3.53, 7.59, 34.23], [5.02, 11.13, 33.54], [2.95, 10.69, 33.44], [0.89, 7.51, 32.77], [6.8, 8.14, 32.73], [2.38, 9.0, 32.43], [5.77, 0.8, 32.23], [0.32, 10.36, 32.13], [4.81, 9.52, 31.61], [7.13, 6.51, 50.98], [1.43, 6.13, 49.94], [6.03, 3.68, 50.24], [3.49, 1.57, 50.46], [4.95, 5.22, 49.67], [2.9, 4.59, 49.7], [0.88, 1.96, 48.96], [6.79, 2.38, 48.96], [2.41, 3.16, 48.28], [5.66, 6.56, 48.27], [0.27, 4.66, 48.21], [4.9, 3.74, 47.56], [2.9, 6.62, 46.96], [5.49, 6.09, 46.24], [2.16, 3.64, 46.26], [7.56, 1.77, 46.24], [0.93, 5.25, 45.68], [6.9, 4.75, 45.49], [4.88, 1.85, 45.01], [2.88, 2.34, 44.81], [6.33, 3.17, 44.26], [1.66, 6.56, 44.23], [4.23, 4.67, 44.25], [0.91, 3.74, 43.57], [6.88, 6.64, 42.9], [1.47, 6.07, 42.21], [6.14, 3.65, 42.24], [3.57, 1.77, 42.22], [4.92, 5.25, 41.66], [2.91, 4.75, 41.47], [0.89, 1.85, 40.98], [6.87, 2.34, 40.79], [2.34, 3.17, 40.23], [5.65, 6.56, 40.2], [0.24, 4.67, 40.22], [4.9, 3.74, 39.54], [2.89, 6.64, 38.87], [5.46, 6.07, 38.18], [2.15, 3.65, 38.22], [7.56, 1.77, 38.2], [0.93, 5.25, 37.63], [6.9, 4.75, 37.44], [4.88, 1.85, 36.95], [2.88, 2.32, 36.78], [6.3, 3.18, 36.19], [1.64, 6.56, 36.19], [4.22, 4.68, 36.2], [0.9, 3.72, 35.46], [6.87, 6.63, 34.86], [1.38, 6.12, 34.19], [6.11, 3.66, 34.15], [3.55, 1.79, 34.23], [4.94, 5.29, 33.51], [2.87, 4.89, 33.47], [0.91, 1.7, 32.77], [6.85, 2.3, 32.79], [2.34, 3.24, 32.5], [5.63, 6.56, 32.19], [0.27, 4.47, 31.86], [4.57, 3.58, 31.42]], "largest_force_eV_per_A": 0.062}, "run_times": ["structure search with the learned potential PET-MAD and D3 (200 atoms): 498 s on 16 vCPUs (AMD EPYC).", "r²SCAN+rVV10 potentials and edges of a bulk crystal in our DFT code, 2 runs (12 to 20 atoms): 5 to 27 s each on 16 vCPUs (AMD EPYC).", "HSE06 band edges of a bulk crystal in our DFT code, 2 runs (12 to 20 atoms): 12 to 43 s each on 16 vCPUs (AMD EPYC).", "r²SCAN+rVV10 relaxation of a slab in our DFT code, 3 runs (80 to 200 atoms): 75 to 440 s each on 16 vCPUs (AMD EPYC).", "r²SCAN+rVV10 single point of a slab in our DFT code, 3 runs (80 to 200 atoms): 68 to 296 s each on 16 vCPUs (AMD EPYC)."]}